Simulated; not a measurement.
{"film": "amorphous In–Ga oxide (In:Ga = 2:1)", "defect": "one H in an oxygen vacancy", "series": "Single H atoms in oxygen vacancies in amorphous In–Ga oxide (In:Ga = 2:1), from site to site", "method": "Plane-wave PAW DFT in our DFT code, at the one k-point (¼, ¼, ¼) and at the film's own fixed lattice. r²SCAN found the structures, with the middle of a smooth cutoff at 330 eV in the searches and then at 540 eV. HSE06, DD-PBE0 and HISS are single points at those structures, at 510 eV. DD-PBE0 has 1/ε∞ = 0.259 of exact exchange, by the film's calculated ε∞, and HISS is a double range-separated hybrid. An even number of electrons was relaxed without spin, and then tested for a lower magnetic state in r²SCAN, but in the hybrids only at saddles with a narrow gap. \"HSE06, relaxed\" is no single point, but has each structure converged again in HSE06. At each charge DFT relaxed starting structures about the site, and for a full shell that stayed there a learned potential proposed more. The lowest form at the site was taken, which needn't be the lowest in the cell. Where hops were searched, it then settled, step by step, into any lower minimum that it reaches with its electrons kept, either over less than 0.2 eV or, if that minimum is no hop away, by a way no higher than its lowest hop. Values are for the settled form unless they say otherwise. Only forms with the H on metal were searched, and a hydroxyl beside trapped electrons may lie lower. Further electrons count as the defect's if a metal within 4.2 Å of the H has a good share of them, so their trap may be a new bond beside it. Some starts at −1 moved metals or an O by 1 to 3 Å to make room for one, and how fast such a form arises is unknown. The learned potential followed up only the first round of those starts, and only where that gave a new or lower form. A hop moves an O or H by over 1.5 Å to another site, or changes what an H is bonded to. It keeps any trapped electrons at every minimum and saddle on its way, and in r²SCAN has a barrier back of at least 0.15 eV. Its barrier is r²SCAN's highest saddle over the start, with no zero-point energy or correction for images. Where it has several, those within 0.1 eV of that one were tested too, and some lower ones, as where its prefactor is large. Its rate adds the waiting time over any of them that lengthens the wait by a quarter or more in some method. An untested one may still be the slowest. A rate is along that one way, and counts no time in any minimum but the start. A hop's end may fall further. A single hop may be undone, so these aren't the activation energies of diffusion. Climbing-image nudged elastic bands (NEBs) ran towards the likeliest neighbouring minima. A saddle was sought at each hump, and any that converged was relaxed down both sides, until saddles, or NEBs with no hump, joined the two ends, or a few rounds had run. The lowest hops found are given, with each sort of end in turn. Rates are from harmonic transition-state theory with quantum modes and no thermal expansion, times Skodje and Truhlar's tunnelling factor for a parabolic barrier. A prefactor is one saddle's rate divided by exp(−barrier/kT), so it includes the zero-point energy, which the barrier leaves out. Every method's rate has r²SCAN's prefactor, in which any other mode within 15 cm⁻¹ of zero counts as 15. The modes are the whole cell's, at the lower cutoff. Structures and charges are r²SCAN's. In, Ga and Zn count as bonded to O within 2.65, 2.35 and 2.5 Å, and to H within 2.45, 2.2 and 2.25. A bond to O is broken or made if it passes that by 0.15 Å on both sides. Coordinates are in Å from the O, the vacant site, the H or the middle of two H.", "film's_making": "The film is modelled by 8 cubic, periodic and stoichiometric cells of 180 atoms, with no surface and no hydrogen of their own. A learned potential cooled each from a melt, at 10 K/ps from 1,900 to 700 K, at no pressure. r²SCAN relaxed the cells to zero pressure, though a cube keeps a shear stress of about 1 GPa, and aged them: it put a vacancy (neutral, and +2) or a proton at each O, or a hydride beside each metal atom, relaxed, undid that and relaxed again, and kept any form that was over 0.04 eV lower with no O–O or metal–metal bond. A wider search can still find lower ones. A sputtered or ALD film isn't made so, and its structure may differ.", "known_errors": "At 34 sites r²SCAN's search was repeated with twice the effort and another seed. Of their 50 lowest barriers, 37 stayed within 0.05 eV. The rest moved by a median of 24%, and three several-fold, mostly as the defect began in another form. At the full cutoff and with opposite finite differences, 12 hops' r²SCAN prefactors moved by 0.08 of a decade (root mean square; 20%), but the harmonic approximation itself wasn't tested. Converged again in cells eight times as large, in r²SCAN at the lower cutoff, 61 barriers moved by 0.10 eV (root mean square; 12% of their mean), and most where the defect rearranges the film widely. Nine more had saddles whose filled level lay over r²SCAN's conduction edge or within 0.3 eV of it, and at least four of those ionised. Even with their electrons kept at the defect, the nine fell by 25% on average (17% in HSE06 at those structures), and two by over 75%. At the same structures, 31 r²SCAN barriers differed in VASP by 0.05 eV (root mean square; 6%). Against the RPA at the same structures, 36 barriers of defects with H were on average 12% lower in r²SCAN, and 7 to 8% in HSE06 and DD-PBE0, while HISS's scattered by 12%. For 24 of bare vacancies, the root mean square difference was 5% in HSE06 and DD-PBE0, 10% in r²SCAN and 14% in HISS.", "lab_check": "We found no measured barrier or rate that is known to be this defect's, so these values are unchecked. Models of films' anneals and transistors' drift that were built on like calculations have missed their tests against measurements.", "cell": {"atoms": "In48 Ga24 O108", "side_Å": 13.11, "film's_density_g/cm³": 6.44}, "site": "cell 8, site 142 (In2Ga), an O that was chosen at random, apart from its cell's others", "charges": [{"charge": "+1", "start": {"vacant_O_site_in_the_perfect_film": {"its_metals_(and_how_many_O_each_has)": "Ga at 1.81 Å (4 O), In at 2.14 Å (6 O), In at 2.28 Å (6 O)", "Bader_charge_e": -1.31, "electron's_potential_energy_over_the_mean_at_O_eV": 0.43}, "hydrogen_is": "H on metal", "hydrogen": [{"nearest_O_Å": 2.523, "its_metals": "Ga at 1.61 Å (3 O), In at 2.09 Å (5 O)", "Bader_charge_e": -0.47}]}, "search": "36 relaxations at neighbouring places, 29 NEBs and 36 saddles", "ionising": "It can give electrons to the conduction band, as it becomes a hydroxyl. In r²SCAN the lowest such way found has its top 2.03 eV over the start. That is only an upper bound, and has no rate, since the band lies well over its true edge at this k-point.", "hops": [{"hop": "from H on metal to a hydroxyl", "saddles_on_the_way": 1, "H_moves_Å": [1.73], "film's_change": {"furthest_move": "In by 1.39 Å", "move_over_0.5_Å": "2 In and 2 O", "bonds_broken": "4 In–O", "bonds_made": "3 In–O"}, "saddle": {"its_unstable_mode_moves_most": "H", "hydrogen": [{"nearest_O_Å": 1.343, "next_O_Å": 2.89, "between_those_O_Å": 3.23, "nearest_O's_metals": "In at 2.17 Å (5 O), In at 2.29 Å (5 O), In at 2.35 Å (6 O)", "its_metals": "Ga at 1.96 Å (3 O)", "Bader_charge_e": 0.13}], "atoms_within_3.5_Å_of_the_moving_H_xyz": "H 0.00 0.00 0.00; O -0.61 1.08 -0.52; Ga 1.13 -1.35 0.88; In 1.23 1.90 -1.35; In -1.89 -1.69 -1.36; O -0.21 -1.44 -2.49; In -0.54 2.68 1.21; O -1.85 -1.20 2.30; O 1.59 2.27 1.76; O 1.65 -1.04 2.68; O 2.32 0.27 -2.38; O 2.66 -1.98 -0.30; O 0.39 -3.17 1.18; In -2.14 1.86 -2.03", "imaginary_wavenumber_cm⁻¹": 1426}, "end": {"hydrogen_is": "a hydroxyl", "hydrogen": [{"nearest_O_Å": 0.98, "next_O_Å": 2.78, "between_those_O_Å": 3.3, "nearest_O's_metals": "In at 2.22 Å (5 O), In at 2.24 Å (5 O), In at 2.40 Å (6 O)", "Bader_charge_e": 0.55}], "trapped_electrons": {"of_the_highest_filled_level": "Ga with 3 O has 31% (and gains 0.89 e)"}}, "end_over_the_start_eV": {"r²SCAN": 0.72, "HSE06": 0.65, "DD-PBE0": 0.67, "HISS": 0.81}, "barrier_eV": {"r²SCAN": 1.21, "HSE06": 1.23, "DD-PBE0": 1.25, "HISS": 1.44, "HSE06, relaxed": 1.22}, "barrier's_range_across_methods": {"eV": 0.22, "percent_of_their_mean": 18}, "zero-point_change_eV": -0.1, "rates": {"100 °C": {"prefactor_THz": 14000.0, "log10_of_the_rate_per_second": {"r²SCAN": -0.3, "HSE06": -0.5, "DD-PBE0": -0.7, "HISS": -3.3, "HSE06, relaxed": -0.3}, "range_in_decades": 3.0, "H's_rate_over_D's": 5.9}, "250 °C": {"prefactor_THz": 3100.0, "log10_of_the_rate_per_second": {"r²SCAN": 3.8, "HSE06": 3.6, "DD-PBE0": 3.5, "HISS": 1.6, "HSE06, relaxed": 3.7}, "range_in_decades": 2.2, "H's_rate_over_D's": 2.6}, "400 °C": {"prefactor_THz": 1800.0, "log10_of_the_rate_per_second": {"r²SCAN": 6.2, "HSE06": 6.0, "DD-PBE0": 5.9, "HISS": 4.5, "HSE06, relaxed": 6.1}, "range_in_decades": 1.7, "H's_rate_over_D's": 2.0}}, "notes": ["At the end, relaxing in HSE06 led to another structure, with a move of 1.6 Å, so that has no value.", "Its prefactor is unusually large, as the modes are much softer at the saddle. The harmonic rate may be too high."]}, {"hop": "from H on metal to a hydroxyl", "saddles_on_the_way": 1, "H_moves_Å": [1.54], "film's_change": {"furthest_move": "O by 0.94 Å", "move_over_0.5_Å": "1 O", "bonds_broken": "1 In–O"}, "saddle": {"its_unstable_mode_moves_most": "H", "hydrogen": [{"nearest_O_Å": 1.391, "next_O_Å": 2.52, "between_those_O_Å": 2.96, "nearest_O's_metals": "Ga at 1.96 Å (5 O), In at 2.30 Å (6 O), In at 2.36 Å (6 O), In at 2.54 Å (6 O)", "its_metals": "Ga at 1.76 Å (3 O)", "Bader_charge_e": 0.03}], "atoms_within_3.5_Å_of_the_moving_H_xyz": "H 0.00 0.00 0.00; O 0.41 1.25 0.44; Ga 0.46 -1.67 0.25; O 0.88 -1.20 2.03; O -1.89 1.07 -1.44; In 0.19 1.68 -2.06; In -2.18 -1.07 -1.20; Ga 2.36 1.45 0.45; In 0.33 0.90 2.77; In -1.54 2.48 0.43; O 1.79 -2.15 -1.06; O -2.69 -1.19 1.10; O -1.72 1.40 2.37; O 2.28 1.89 -1.45; O 1.23 0.11 -3.13; O -0.34 -3.33 0.64; O 3.43 -0.04 0.08", "imaginary_wavenumber_cm⁻¹": 1273}, "end": {"hydrogen_is": "a hydroxyl", "hydrogen": [{"nearest_O_Å": 0.988, "next_O_Å": 2.39, "between_those_O_Å": 2.94, "nearest_O's_metals": "Ga at 2.00 Å (5 O), In at 2.34 Å (6 O), In at 2.42 Å (6 O), In at 2.61 Å (6 O)", "Bader_charge_e": 0.52}], "trapped_electrons": {"of_the_highest_filled_level": "Ga with 3 O has 21% (and gains 0.75 e), In with 5 O has 12% (and gains 0.34 e)", "closest_of_those_metals": "Ga–In at 2.82 Å, against 3.31 in the perfect film"}}, "end_over_the_start_eV": {"r²SCAN": 0.75, "HSE06": 0.7, "DD-PBE0": 0.72, "HISS": 0.96, "HSE06, relaxed": 0.69}, "barrier_eV": {"r²SCAN": 1.3, "HSE06": 1.37, "DD-PBE0": 1.4, "HISS": 1.67, "HSE06, relaxed": 1.37}, "barrier's_range_across_methods": {"eV": 0.37, "percent_of_their_mean": 26}, "zero-point_change_eV": -0.1, "rates": {"100 °C": {"prefactor_THz": 630.0, "log10_of_the_rate_per_second": {"r²SCAN": -2.7, "HSE06": -3.7, "DD-PBE0": -4.1, "HISS": -7.7, "HSE06, relaxed": -3.7}, "range_in_decades": 5.0, "H's_rate_over_D's": 4.0}, "250 °C": {"prefactor_THz": 180.0, "log10_of_the_rate_per_second": {"r²SCAN": 1.8, "HSE06": 1.0, "DD-PBE0": 0.8, "HISS": -1.8, "HSE06, relaxed": 1.0}, "range_in_decades": 3.5, "H's_rate_over_D's": 2.2}, "400 °C": {"prefactor_THz": 110.0, "log10_of_the_rate_per_second": {"r²SCAN": 4.3, "HSE06": 3.8, "DD-PBE0": 3.6, "HISS": 1.6, "HSE06, relaxed": 3.8}, "range_in_decades": 2.8, "H's_rate_over_D's": 1.8}}}, {"hop": "from H on metal to a hydroxyl", "saddles_on_the_way": 1, "H_moves_Å": [2.54], "film's_change": {"furthest_move": "In by 0.62 Å", "move_over_0.5_Å": "1 In", "bonds_broken": "3 In–O", "bonds_made": "1 In–O"}, "saddle": {"its_unstable_mode_moves_most": "H", "hydrogen": [{"nearest_O_Å": 1.317, "next_O_Å": 2.61, "between_those_O_Å": 2.98, "nearest_O's_metals": "Ga at 1.97 Å (5 O), In at 2.15 Å (5 O), In at 2.25 Å (5 O)", "its_metals": "Ga at 1.79 Å (3 O), In at 2.38 Å (5 O)", "Bader_charge_e": 0.09}], "atoms_within_3.5_Å_of_the_moving_H_xyz": "H 0.00 0.00 0.00; O -1.25 -0.25 0.32; Ga 1.59 -0.82 0.02; In -1.34 -0.43 -1.92; Ga -1.02 -2.09 1.00; O -0.69 1.68 -1.87; O 0.76 -2.51 0.41; O 2.06 -0.33 1.78; O -1.30 -2.56 -1.00; O -0.49 2.19 2.12; O -0.61 -1.34 2.75; In -0.29 3.26 0.23; In -3.35 0.18 0.52; O 2.93 -1.40 -1.27; In 1.59 1.74 2.58", "imaginary_wavenumber_cm⁻¹": 1364}, "end": {"hydrogen_is": "a hydroxyl", "hydrogen": [{"nearest_O_Å": 1.005, "next_O_Å": 1.68, "between_those_O_Å": 2.67, "nearest_O's_metals": "Ga at 2.00 Å (5 O), In at 2.14 Å (5 O), In at 2.27 Å (5 O)", "Bader_charge_e": 0.62}], "trapped_electrons": {"of_the_highest_filled_level": "Ga with 3 O has 28% (and gains 0.80 e), In with 5 O has 10% (and gains 0.22 e)", "closest_of_those_metals": "Ga–In at 2.96 Å, against 3.31 in the perfect film"}}, "end_over_the_start_eV": {"r²SCAN": 0.58, "HSE06": 0.46, "DD-PBE0": 0.48, "HISS": 0.58, "HSE06, relaxed": 0.43}, "barrier_eV": {"r²SCAN": 1.48, "HSE06": 1.43, "DD-PBE0": 1.45, "HISS": 1.51, "HSE06, relaxed": 1.42}, "barrier's_range_across_methods": {"eV": 0.09, "percent_of_their_mean": 6}, "zero-point_change_eV": -0.03, "rates": {"100 °C": {"prefactor_THz": 82.0, "log10_of_the_rate_per_second": {"r²SCAN": -6.0, "HSE06": -5.4, "DD-PBE0": -5.7, "HISS": -6.5, "HSE06, relaxed": -5.3}, "range_in_decades": 1.1, "H's_rate_over_D's": 5.2}, "250 °C": {"prefactor_THz": 25.0, "log10_of_the_rate_per_second": {"r²SCAN": -0.8, "HSE06": -0.4, "DD-PBE0": -0.6, "HISS": -1.1, "HSE06, relaxed": -0.3}, "range_in_decades": 0.8, "H's_rate_over_D's": 2.4}, "400 °C": {"prefactor_THz": 17.0, "log10_of_the_rate_per_second": {"r²SCAN": 2.2, "HSE06": 2.5, "DD-PBE0": 2.4, "HISS": 1.9, "HSE06, relaxed": 2.6}, "range_in_decades": 0.6, "H's_rate_over_D's": 1.9}}}]}], "note_on_the_runs": "A run of rough relaxations has up to four, with the time of all and the steps of the longest.", "run_times": ["rough r²SCAN relaxations of a search, in our DFT code, 9 runs (180 atoms): 281 to 525 s each on 8 vCPUs (AMD EPYC).", "rough r²SCAN bands, with their saddles and descents, in our DFT code, 29 runs (180 atoms): 111 to 2,275 s each on 8 vCPUs (AMD EPYC, Intel Xeon).", "r²SCAN saddle search and single point, in our DFT code, 4 runs (180 atoms): 249 to 329 s each on 8 vCPUs (AMD EPYC).", "single points in HSE06, DD-PBE0, HISS, with the search for lower states, in our DFT code, 6 runs (180 atoms): 38 to 97 s each on one H200.", "HSE06 saddle search and single point, in our DFT code, 3 runs (180 atoms): 33 to 35 s each on one H200.", "r²SCAN relaxation and single point, in our DFT code, 3 runs (180 atoms): 189 to 323 s each on 8 vCPUs (AMD EPYC).", "HSE06 relaxation and single point, in our DFT code, 3 runs (180 atoms): 22 to 38 s each on one H200.", "the whole cell's rough r²SCAN force constants, by finite differences, in our DFT code, 4 runs (180 atoms): 180 to 201 s each on one H200."]}